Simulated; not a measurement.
{"material": "Cmce CoGe₂(110) on Fm-3m CrN(100)", "family": "metals on semiconductors and insulators", "design": {"substrate": "CrN", "film": "CoGe2", "fit": 1}, "method": "One abrupt interface between two stoichiometric slabs in vacuum, at 0 K, with the film strained to the substrate. Indices are on the axes of each space group's standard setting. Each crystal was relaxed beforehand in r²SCAN+rVV10 in VASP. The learned potential PET-MAD ranked its faces and endings, and with D3 chose the arrangement, and but for magnetic metals and some other magnets set the film's thinning and inner displacements and each slab's far face, which DFT holds as they are. r²SCAN+rVV10 in our DFT code (PAW, 480 eV, dipole correction) relaxed up to 6 Å on each side of the interface, and the same atoms of each slab alone, for up to three pairs of endings. The values are those of the pair with the highest work of separation less the cost of its two cuts, which is the potential's less what the bare slabs gain in DFT. Band edges are those of the unstrained bulk crystals in HSE06, plus any spin–orbit shift from r²SCAN in VASP, lined up by the atoms' potentials in each slab's middle, and followed to the interface along any field there.", "check_against_measurements": {"summary": "The barriers were compared with published measurements on 249 pairs, whatever face was measured and with a pair's two barriers related by its measured gap, and were 0.45 eV off for electrons and 0.53 for holes (root mean square), with the largest misses on wide gaps. Their differences between two substrates under one metal beat predicting none, though for electrons only narrowly without the gaps of over 5 eV, but those between two metals on one substrate didn't: they were 0.44 eV off against 0.38, though 70% of those measured at 0.2 eV or more had the right sign. The works were compared with those of 62 pairs, mostly from liquid drops on ceramics or glass and then raised by 28% (the median by which the solid metals' calculated surface energies exceed their liquids' measured surface tensions), and were 0.76 J/m² too high on average, most of all on nitrides, SiC and diamond, and their differences were worse than predicting none (1.04 against 0.54 J/m²). The dipole is unchecked. Where two metals' barriers were calculated to differ by 0.65 eV or more, the measured difference was typically a third of that, so a ranking of metals is the calculation's, and may not hold in real contacts. The 25 electron barriers that were calculated at 0.6 eV or less, with 1.5 eV or more for holes, were 0.5 eV too low on average. About a fifth of the library was added after this comparison: most of its magnets, ordered alloys and semimetals, every crystal of over 24 atoms, and those with Pr, Nd or a noble gas. Eleven electron barriers with those metals, seven of them Cr's, were then 0.77 eV off, or 0.43 without Cr on BN, which was 2.2 eV too low. Three more were stopped unfinished.", "properties": {"electron barrier": {"bar": "missed, with an error in a change of substrate of 0.63 eV, against a bar of 0.40 and 1.31 for predicting no change", "least_change_taken_as_resolved": "0.65 eV"}, "hole barrier": {"bar": "missed, with an error in a change of substrate of 0.80 eV, against a bar of 0.40 and 1.71 for predicting no change", "least_change_taken_as_resolved": "0.8 eV"}}, "failed": {"a barrier's change between two metals on one substrate": "an error of 0.44 eV, against a bar of 0.40 and 0.38 for predicting no change", "work of separation": "an error in a change of 1.04 J/m², against a bar of 0.45 and 0.54 for predicting no change"}}, "known_limit": "Against measurements of liquid metals on crystals with a gap, this method's works of separation did worse than predicting no change. They are those of ideal, clean faces, and can be many times the measured ones, above all on diamond, SiC and nitrides. Our DFT code often warns that a k-mesh, which is shifted off Γ, lacks the crystal's symmetry. For 107 bulk crystals with that warning, the HSE06 gaps were within 0.1 eV of VASP's. Its effect on the slabs is untested.", "warnings": ["Real CrN has another antiferromagnetic order than this one.", "HSE06 can miss a magnet's gap by over 1 eV. It makes those of iron(III)'s and chromium(III)'s oxides too wide, and those of manganese(II)'s compounds too narrow.", "Nothing tests how far the two crystals would react in time, or whether this interface could be grown. Other faces, endings or oxygen contents can give very different values."], "caution": "Some of these results are doubtful; see the notes after them.", "substrate": {"formula": "CrN", "space_group": "Fm-3m", "lattice_lengths_A": [4.15, 4.15, 4.15], "face": "(100)", "cells_in_the_ending": 1, "outer_planes_before_relaxing": "Cr₂N₂, Cr₂N₂ at 2.1 Å", "on_the_relaxed_bare_face": "each element's outermost atom lies at a depth of 0.0 Å for N and 0.1 Å for Cr", "space_group_note": "The group is that without the spins. The cell was relaxed in a magnetic order of lower symmetry.", "hse06_gap_eV": 1.62, "r2scan_rvv10_gap_without_spin_orbit_coupling_eV": 0.29, "spin_orbit_coupling_included": false, "bare_ionisation_energy_eV": 4.9, "bare_electron_affinity_eV": 3.28}, "film": {"formula": "CoGe2", "space_group": "Cmce", "lattice_lengths_A": [10.748, 5.582, 5.584], "face": "(110)", "cells_in_the_ending": 1, "outer_planes_before_relaxing": "Co, Ge₂ at 0.6 Å, CoGe at 1.3 Å, CoGe at 2.4 Å", "on_the_relaxed_bare_face": "each element's outermost atom lies at a depth of 0.0 Å for Co and 0.4 Å for Ge", "note": "The lattice lengths are the unstrained crystal's, and the bare levels the strained film's.", "bare_work_function_eV": 4.56}, "fit": "1 cell of CoGe₂(110) on 2 of CrN(100), with [001] along [01-1], in 34.4 Å² and 118 atoms; the film is strained by +3.2% and −1.4% in the plane and −0.4% along its normal", "values": {"electron_barrier_eV": 0.71, "hole_barrier_eV": 0.91, "work_of_separation_J_per_m2": 2.15, "shortest_distance_across_A": 1.85, "interface_dipole_eV": 0.57}, "standard_errors": {"electron_barrier_eV": 0.2, "hole_barrier_eV": 0.2, "interface_dipole_eV": 0.2}, "definitions": {"electron_barrier_eV": "The substrate's conduction edge less the Fermi level.", "hole_barrier_eV": "The Fermi level less the substrate's valence edge.", "work_of_separation_J_per_m2": "The energy to part the interface into two relaxed slabs, with the film still strained.", "shortest_distance_across_A": "The shortest distance between an atom of the substrate and one of the film.", "interface_dipole_eV": "How far joining raises the film's levels against the substrate's, from where a common vacuum level puts them.", "standard_errors": "Rough allowances for tied endings, a field in a slab, charge in r²SCAN's bands or a semimetal's gap on the k-mesh. They aren't statistical, and leave out the method's own error."}, "search": ["the learned potential PET-MAD, with D3's dispersion, relaxed 48 placings of 3 pairs of endings, and has a work of separation of 1.36 J/m² for this one", "CrN ends, before relaxing and in one cell of its face, in Cr₂N₂, Cr₂N₂ at 2.1 Å", "CoGe₂ ends, before relaxing and in one cell of its face, in Co, Ge₂ at 0.6 Å, CoGe at 1.3 Å, CoGe at 2.4 Å", "the potential has no spin, and was given Al in place of Cr", "in the search, magnetic CrN kept its bulk's structure throughout"], "other_endings": ["in the same DFT with CoGe₂ ending in CoGe, Ge₂ at 0.8 Å, CoGe at 1.5 Å, CoGe at 2.6 Å, which ranks 0.17 J/m² behind: electron barrier 0.71 eV, hole barrier 0.91 eV, dipole +0.68 eV and work of separation 1.83 J/m², with a bare work function of 4.66 eV for CoGe₂ and Co–N nearest across (its joined cell's furthest atom, of Ge, moved 0.31 Å; less sure, for a field in a slab and states deep in a bare slab's gap)", "in the same DFT with CoGe₂ ending in Ge, CoGe at 1.0 Å, Ge₂ at 1.7 Å, CoGe at 2.4 Å, which ranks 0.62 J/m² behind: electron barrier 0.71 eV, hole barrier 0.90 eV, dipole +0.67 eV and work of separation 1.52 J/m², with a bare work function of 4.67 eV for CoGe₂ and Co–N nearest across (its joined cell's furthest atom, of Ge, moved 0.86 Å; less sure, for charge in r²SCAN's own bands and states deep in a bare slab's gap)"], "bonding": "shortest distance across 1.85 Å (Co–N, the film's atom first); contacts within 1.17 times their covalent radii and 0.7 Å of both atoms' shortest: Co–N 2.9 per nm² at 1.85 Å, Ge–Cr 5.8 per nm² at 2.57–2.61 Å", "magnetism": ["bulk CrN is antiferromagnetic, with 2.8 µB on Cr, which came lowest from 3 collinear starts in VASP's r²SCAN before it was relaxed, by 23 meV for each magnetic atom; longer and non-collinear orders weren't tried, and the real crystal's may differ", "in our DFT code's spheres, which differ from VASP's, its magnetic atoms nearest the interface have 2.3 to 2.4 µB on Cr, against 2.3 µB on Cr at the bare face; inside the slab they have 2.3 to 2.4 µB on Cr", "CrN's cells are counted as magnetic ones, and its slab's moments needn't cancel", "with spins started as in the bulk, the joined cell has 0.9 µB, and its parts 0.0"], "moments_of_the_structures_atoms_bohr_magnetons": [2.42, -0.0, -2.42, 0.0, 2.35, 0.04, -2.35, -0.04, 2.37, -0.0, -2.36, 0.0, 2.36, -0.0, -2.36, 0.0, 2.36, 0.0, -2.36, -0.0, 2.36, 0.0, -2.36, -0.0, 2.37, 0.0, -2.37, -0.0, 2.34, 0.0, -2.33, -0.0, 2.35, 0.0, -2.35, -0.01, 2.24, -0.0, -2.28, -0.01, 2.34, 0.02, -2.39, -0.01, 2.42, -0.0, -2.42, 0.0, 2.35, 0.04, -2.35, -0.04, 2.37, -0.0, -2.36, 0.0, 2.36, -0.0, -2.36, 0.0, 2.36, 0.0, -2.36, -0.0, 2.37, 0.0, -2.36, -0.0, 2.37, 0.0, -2.37, 0.0, 2.34, -0.0, -2.36, -0.0, 2.35, -0.0, -2.36, -0.01, 2.33, -0.02, -2.29, 0.01, 2.28, 0.0, -2.28, 0.03, 0.01, 0.0, -0.48, 0.0, -0.0, -0.31, 0.01, 0.01, -0.05, 0.0, 0.0, 0.04, 0.01, -0.0, 0.02, 0.0, -0.0, -0.17, 0.0, -0.01, 0.01, -0.01, -0.01, -0.22, 0.0, 0.0, 0.96, -0.02, -0.01, 1.21], "structure": {"cell_A": [[0.0, 5.765, 0.0], [-5.971, 0.0, 0.0], [0.0, 0.0, 48.0]], "symbols": "Cr N Cr N Cr N Cr N Cr N Cr N Cr N Cr N Cr N Cr N Cr N Cr N Cr N Cr N Cr N Cr N Cr N Cr N Cr N Cr N Cr N Cr N Cr N Cr N Cr N Cr N Cr N Cr N Cr N Cr N Cr N Cr N Cr N Cr N Cr N Cr N Cr N Cr N Cr N Cr N Cr N Cr N Cr N Cr N Ge Ge Co Ge Ge Co Ge Ge Co Ge Ge Co Ge Ge Co Ge Ge Co Ge Ge Co Ge Ge Co Ge Ge Co Ge Ge Co", "substrate_atoms": 88, "positions_from_the_learned_potential_A": [[-0.0, 1.84, 6.74], [-1.49, 3.28, 6.74], [-0.0, 4.72, 6.74], [-1.49, 0.4, 6.74], [-1.49, 3.38, 8.81], [-0.0, 4.83, 8.81], [-1.49, 0.5, 8.81], [-0.0, 1.94, 8.81], [-0.0, 4.93, 10.88], [-1.49, 0.61, 10.88], [-0.0, 2.05, 10.88], [-1.49, 3.49, 10.88], [-1.49, 0.71, 12.95], [-0.0, 2.15, 12.95], [-1.49, 3.59, 12.95], [-0.0, 5.03, 12.95], [-0.0, 2.26, 15.03], [-1.49, 3.7, 15.03], [-0.0, 5.14, 15.03], [-1.49, 0.82, 15.03], [-1.49, 3.8, 17.1], [-0.0, 5.24, 17.1], [-1.49, 0.92, 17.1], [-0.0, 2.36, 17.1], [-0.0, 5.35, 19.17], [-1.49, 1.02, 19.17], [-0.0, 2.47, 19.17], [-1.49, 3.91, 19.17], [-1.49, 1.13, 21.24], [-0.0, 2.57, 21.24], [-1.49, 4.01, 21.24], [-0.0, 5.45, 21.24], [-0.0, 2.67, 23.32], [-1.49, 4.12, 23.32], [-0.0, 5.56, 23.32], [-1.49, 1.23, 23.32], [-1.49, 4.22, 25.39], [0.0, 5.66, 25.39], [-1.49, 1.34, 25.39], [-0.0, 2.78, 25.39], [-2.99, -0.0, 27.46], [-1.49, 1.44, 27.46], [-2.99, 2.88, 27.46], [-1.49, 4.32, 27.46], [-2.99, 1.84, 6.74], [-4.48, 3.28, 6.74], [-2.99, 4.72, 6.74], [-4.48, 0.4, 6.74], [-4.48, 3.38, 8.81], [-2.99, 4.83, 8.81], [-4.48, 0.5, 8.81], [-2.99, 1.94, 8.81], [-2.99, 4.93, 10.88], [-4.48, 0.61, 10.88], [-2.99, 2.05, 10.88], [-4.48, 3.49, 10.88], [-4.48, 0.71, 12.95], [-2.99, 2.15, 12.95], [-4.48, 3.59, 12.95], [-2.99, 5.03, 12.95], [-2.99, 2.26, 15.03], [-4.48, 3.7, 15.03], [-2.99, 5.14, 15.03], [-4.48, 0.82, 15.03], [-4.48, 3.8, 17.1], [-2.99, 5.24, 17.1], [-4.48, 0.92, 17.1], [-2.99, 2.36, 17.1], [-2.99, 5.35, 19.17], [-4.48, 1.02, 19.17], [-2.99, 2.47, 19.17], [-4.48, 3.91, 19.17], [-4.48, 1.13, 21.24], [-2.99, 2.57, 21.24], [-4.48, 4.01, 21.24], [-2.99, 5.45, 21.24], [-2.99, 2.67, 23.32], [-4.48, 4.12, 23.32], [-2.99, 5.56, 23.32], [-4.48, 1.23, 23.32], [-4.48, 4.22, 25.39], [-2.99, 5.66, 25.39], [-4.48, 1.34, 25.39], [-2.99, 2.78, 25.39], [0.0, 0.0, 27.46], [-4.48, 1.44, 27.46], [0.0, 2.88, 27.46], [-4.48, 4.32, 27.46], [-3.2, 0.12, 41.26], [-2.88, 2.64, 40.69], [-1.4, 4.39, 40.3], [-5.48, 0.0, 39.94], [-5.5, 2.95, 39.89], [-3.63, 4.36, 39.16], [-2.11, 0.56, 39.03], [-1.62, 3.45, 38.14], [-0.14, 1.48, 37.99], [-4.28, 0.03, 37.4], [-4.25, 2.91, 37.38], [-2.37, 1.48, 36.8], [-0.85, 5.28, 36.6], [-0.36, 2.39, 35.7], [-4.83, 4.32, 35.5], [-2.99, 0.05, 34.95], [-2.95, 2.92, 34.91], [-1.1, 4.38, 34.34], [-5.55, 0.56, 34.15], [-5.06, 3.49, 33.24], [-3.54, 1.46, 33.0], [-1.72, 0.0, 32.47], [-1.67, 2.91, 32.52], [-5.77, 1.46, 31.88], [-4.28, 5.3, 31.58], [-3.89, 2.55, 30.84], [-2.33, 4.27, 30.62], [-0.51, 5.72, 30.12], [-0.5, 2.94, 30.14], [-4.63, 4.28, 29.43]], "relaxed_positions_A": [[0.0, 1.84, 6.74], [-1.49, 3.28, 6.74], [0.0, 4.72, 6.74], [-1.49, 0.4, 6.74], [-1.49, 3.38, 8.81], [0.0, 4.83, 8.81], [-1.49, 0.5, 8.81], [0.0, 1.94, 8.81], [0.0, 4.93, 10.88], [-1.49, 0.61, 10.88], [0.0, 2.05, 10.88], [-1.49, 3.49, 10.88], [-1.49, 0.71, 12.95], [0.0, 2.15, 12.95], [-1.49, 3.59, 12.95], [0.0, 5.03, 12.95], [0.0, 2.26, 15.03], [-1.49, 3.7, 15.03], [0.0, 5.14, 15.03], [-1.49, 0.82, 15.03], [-1.49, 3.8, 17.1], [0.0, 5.24, 17.1], [-1.49, 0.92, 17.1], [0.0, 2.36, 17.1], [0.0, 5.35, 19.17], [-1.49, 1.02, 19.17], [0.0, 2.47, 19.17], [-1.49, 3.91, 19.17], [-1.49, 1.13, 21.24], [0.0, 2.57, 21.24], [-1.49, 4.01, 21.24], [0.0, 5.45, 21.24], [0.0, 2.66, 23.32], [-1.49, 4.12, 23.28], [0.0, 5.55, 23.31], [-1.49, 1.23, 23.29], [-1.49, 4.22, 25.39], [0.01, 5.67, 25.38], [-1.48, 1.33, 25.39], [0.01, 2.79, 25.37], [-2.95, 0.01, 27.45], [-1.49, 1.45, 27.4], [-2.97, 2.87, 27.48], [-1.48, 4.33, 27.36], [-2.99, 1.84, 6.74], [-4.48, 3.28, 6.74], [-2.99, 4.72, 6.74], [-4.48, 0.4, 6.74], [-4.48, 3.38, 8.81], [-2.99, 4.83, 8.81], [-4.48, 0.5, 8.81], [-2.99, 1.94, 8.81], [-2.99, 4.93, 10.88], [-4.48, 0.61, 10.88], [-2.99, 2.05, 10.88], [-4.48, 3.49, 10.88], [-4.48, 0.71, 12.95], [-2.99, 2.15, 12.95], [-4.48, 3.59, 12.95], [-2.99, 5.03, 12.95], [-2.99, 2.26, 15.03], [-4.48, 3.7, 15.03], [-2.99, 5.14, 15.03], [-4.48, 0.82, 15.03], [-4.48, 3.8, 17.1], [-2.99, 5.24, 17.1], [-4.48, 0.92, 17.1], [-2.99, 2.36, 17.1], [-2.99, 5.35, 19.17], [-4.48, 1.02, 19.17], [-2.99, 2.47, 19.17], [-4.48, 3.91, 19.17], [-4.48, 1.13, 21.24], [-2.99, 2.57, 21.24], [-4.48, 4.01, 21.24], [-2.99, 5.45, 21.24], [-2.98, 2.67, 23.32], [-4.47, 4.11, 23.32], [-2.98, 5.55, 23.31], [-4.47, 1.23, 23.29], [-4.47, 4.22, 25.38], [-2.98, 5.66, 25.42], [-4.47, 1.34, 25.4], [-2.98, 2.78, 25.41], [-0.01, 0.03, 27.42], [-4.47, 1.44, 27.42], [-0.01, 2.87, 27.44], [-4.47, 4.32, 27.47], [-3.26, 0.12, 41.14], [-2.93, 2.65, 40.57], [-1.46, 4.4, 40.17], [-5.54, 0.01, 39.81], [-5.56, 2.96, 39.76], [-3.69, 4.36, 39.03], [-2.16, 0.57, 38.9], [-1.68, 3.46, 38.01], [-0.2, 1.49, 37.87], [-4.34, 0.03, 37.27], [-4.31, 2.91, 37.26], [-2.43, 1.49, 36.67], [-0.9, 5.28, 36.47], [-0.42, 2.39, 35.58], [-4.89, 4.32, 35.37], [-3.05, 0.06, 34.82], [-3.01, 2.92, 34.78], [-1.13, 4.38, 34.19], [-5.61, 0.58, 34.01], [-5.12, 3.49, 33.07], [-3.65, 1.47, 32.85], [-1.79, 0.03, 32.36], [-1.76, 2.91, 32.37], [-5.86, 1.47, 31.69], [-4.34, 5.31, 31.49], [-3.88, 2.39, 30.61], [-2.45, 4.28, 30.43], [-0.6, 5.71, 29.96], [-0.55, 2.94, 29.95], [-4.58, 4.31, 29.31]], "largest_force_eV_per_A": 0.039}, "notes_on_the_results": {"warnings": ["Alone, the slab of CrN has states deep in its gap, as a face that isn't fully reconstructed does. Its bare levels, the dipole and the work may therefore be far from a real surface's, and so may the line-up where the crystals hardly bond.", "The Fermi level has reached r²SCAN's own valence band, whose carriers hold it back, so the barriers are less sure. The edges are read just behind the relaxed atoms."]}, "run_times": ["structure search with the learned potential PET-MAD and D3 (118 atoms): 155 s on 16 vCPUs (AMD EPYC).", "r²SCAN+rVV10 potentials and edges of a bulk crystal in our DFT code (4 atoms): 5 s on 16 vCPUs (AMD EPYC).", "HSE06 band edges of a bulk crystal in our DFT code (4 atoms): 26 s on 16 vCPUs (Intel Xeon).", "r²SCAN+rVV10 relaxation of a slab in our DFT code, 11 runs (30 to 118 atoms): 51 to 4,379 s each on 16 vCPUs (AMD EPYC, Intel Xeon).", "r²SCAN+rVV10 single point of a slab in our DFT code, 3 runs (118 atoms): 502 to 790 s each on 60 vCPUs (AMD EPYC, Intel Xeon).", "r²SCAN+rVV10 single point of a slab in our DFT code, 4 runs (30 to 88 atoms): 26 to 132 s each on 16 vCPUs (AMD EPYC)."]}